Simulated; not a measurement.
{"property": "segregation of a dopant, solute or vacancy to a planar fault", "host": "InN", "host_structure": "wurtzite", "fault": "I1 stacking fault on (0 0 0 1)", "guest": "Si on a site of In, at a charge of +1", "series": ["Guests on sites of In at the I1 stacking fault on (0 0 0 1) in wurtzite InN"], "definition": "A segregation energy is that of the cell with the guest at a site, less that with it at the reference, 12.5 Å from the fault's middle. A negative one means that the fault binds the guest. The cell has a uniform background of opposite charge, and no free carriers. The record is for this charge alone, which needn't be the stable one. The fault is polar: in r²SCAN an electron's potential energy steps by −0.099 eV across it, as the height rises towards the cation face. So a positive guest lies 0.099 eV higher anywhere above the fault, until free carriers screen the step. Its energies are shifted to count from the crystal on the other side, with the repeated cell's own field taken out. Every method takes r²SCAN's step, so they agree more than they otherwise would.", "method": "r²SCAN, with plane waves and PAW, in a fixed periodic cell of 216 sites, in which the faults lie 26 Å apart and the guest 12.3 Å from its images. The learned potential PET-MAD, which knows no charge, relaxed 24 starts, with the guest or its neighbours pushed off each site. r²SCAN relaxed every atom, from each ideal site, shaken and without symmetry. The plane waves faded out smoothly about a cutoff of 510 eV, with Gaussian smearing of 0.01 eV, and energies are taken to zero width. The k-mesh was 2×2×1, shifted off Γ. The DFT code's search for lower electronic states ran on each final structure, and included magnetic ones. HSE06 and PBEsol repeated the main sites as single points on r²SCAN's structures, at 480 and 480 eV. The structures were scaled by 0.998 for PBEsol, which brings the pure host to that functional's own volume. There is no spin–orbit coupling, and no vibration or temperature. Neighbours are listed out to 2.64 Å, or to 1.22 times the nearest one's distance if that is more.", "known_errors": "No segregation energy has been checked against a measurement. Wider or longer cells moved ten guests' energies by 0.003 eV (3%) on average, and at most by 0.019. A search with about three times the starts, and harder shakes, changed one of 32 cases drawn at random by over 0.01 eV: an interstitial H, by 0.08. None of those guests had a lone pair.", "segregation_energy_on_the_site_nearest_the_fault's_middle_eV": {"r2SCAN": 0.033, "HSE06": 0.036, "PBEsol": 0.026}, "agreement": "The methods agree on the sign. They span 0.01, or 32% of their mean size.", "lowest_site_near_the_fault": {"height_ang": -3.95, "segregation_energy_eV": {"r2SCAN": 0.002, "HSE06": -0.002, "PBEsol": 0.006}}, "sites": [{"height_ang": -1.09, "segregation_energy_eV": {"r2SCAN": 0.033, "HSE06": 0.036, "PBEsol": 0.026}, "r2SCAN": {"without_the_guest": {"stacking": "cubic", "neighbours_ang": "3 N at 2.163, 1 N at 2.176", "bader_charge_e": 1.55}, "neighbours_ang": "4 N at 1.807", "move_off_the_site_ang": 0.01, "bader_charge_e": 3.09, "gap_on_a_mesh_that_misses_the_band_edges_eV": 1.01}}, {"height_ang": 1.78, "segregation_energy_eV": {"r2SCAN": 0.095, "HSE06": 0.099, "PBEsol": 0.094}, "r2SCAN": {"without_the_guest": {"stacking": "hexagonal", "neighbours_ang": "3 N at 2.164, 1 N at 2.170", "bader_charge_e": 1.54}, "neighbours_ang": "1 N at 1.804, 3 N at 1.809", "move_off_the_site_ang": 0.02, "bader_charge_e": 3.09, "gap_on_a_mesh_that_misses_the_band_edges_eV": 0.99}}, {"height_ang": -3.95, "segregation_energy_eV": {"r2SCAN": 0.002, "HSE06": -0.002, "PBEsol": 0.006}, "r2SCAN": {"without_the_guest": {"stacking": "hexagonal", "neighbours_ang": "3 N at 2.162, 1 N at 2.169", "bader_charge_e": 1.55}, "neighbours_ang": "1 N at 1.804, 3 N at 1.809", "move_off_the_site_ang": 0.01, "bader_charge_e": 3.1, "gap_on_a_mesh_that_misses_the_band_edges_eV": 1.03}}, {"height_ang": 4.65, "segregation_energy_eV": {"r2SCAN": 0.1}, "r2SCAN": {"without_the_guest": {"stacking": "hexagonal", "neighbours_ang": "3 N at 2.162, 1 N at 2.170", "bader_charge_e": 1.55}, "neighbours_ang": "1 N at 1.804, 3 N at 1.809", "move_off_the_site_ang": 0.01, "bader_charge_e": 3.1, "gap_on_a_mesh_that_misses_the_band_edges_eV": 0.98}}, {"height_ang": 10.37, "segregation_energy_eV": {"r2SCAN": 0.098}, "r2SCAN": {"without_the_guest": {"stacking": "hexagonal", "neighbours_ang": "3 N at 2.162, 1 N at 2.170", "bader_charge_e": 1.55}, "neighbours_ang": "1 N at 1.804, 3 N at 1.809", "move_off_the_site_ang": 0.01, "bader_charge_e": 3.1, "gap_on_a_mesh_that_misses_the_band_edges_eV": 1.0}}, {"height_ang": -12.54, "role": "the reference", "stands_at_eV": 0.0, "r2SCAN": {"without_the_guest": {"stacking": "hexagonal", "neighbours_ang": "3 N at 2.162, 1 N at 2.170", "bader_charge_e": 1.55}, "neighbours_ang": "1 N at 1.804, 3 N at 1.809", "move_off_the_site_ang": 0.01, "bader_charge_e": 3.1, "gap_on_a_mesh_that_misses_the_band_edges_eV": 1.02}}], "clean_fault_r2SCAN": {"energy_mJ_per_m2": 40.8, "expansion_along_the_normal_ang": 0.02, "volume_for_each_site_ang3": 15.6}, "perfect_crystal_r2SCAN": {"space_group": "P6_3mc (186)", "unstrained_cell_to_which_the_indices_refer": {"a_ang": 3.548, "b_ang": 3.548, "c_ang": 5.722, "alpha": 90.0, "beta": 90.0, "gamma": 120.0}, "bulk_modulus_at_fixed_shape_and_sites_GPa": 140, "unstrained_gap_eV": 0.08}, "structures_r2SCAN": {"about": "The atoms are those nearest the guest, in Å from it, with z along the fault's normal.", "cell_ang": [[10.643, -6.145, 0.0], [0.0, 12.289, 0.0], [-1.774, 1.024, 25.769]], "at_a_height_of_-1.09_ang": ["Si 0.000 0.000 0.000", "N 0.000 0.000 1.806", "N 1.479 -0.854 -0.593", "N -1.479 -0.854 -0.593", "N 0.000 1.708 -0.593", "In 0.000 -2.017 2.795", "In 1.747 1.009 2.795", "In -1.747 1.009 2.795", "In 1.724 -0.995 -2.828", "In -1.724 -0.995 -2.828", "In 0.000 1.990 -2.828", "In 1.752 3.007 -0.005", "In 3.480 0.014 -0.005", "In -1.728 -3.021 -0.005", "In 1.728 -3.021 -0.005", "In -3.480 0.014 -0.005", "In -1.752 3.007 -0.005", "N 0.000 0.000 -3.604"], "at_the_reference": ["Si 0.000 0.000 0.000", "N 0.000 0.000 1.804", "N -1.480 -0.855 -0.593", "N 1.480 -0.854 -0.593", "N 0.000 1.709 -0.593", "In -1.746 -1.008 2.780", "In 1.747 -1.008 2.780", "In 0.000 2.017 2.781", "In -1.724 -0.996 -2.830", "In 0.001 1.991 -2.830", "In 1.725 -0.996 -2.830", "In 1.760 3.003 -0.012", "In 3.481 0.022 -0.012", "In -1.720 -3.026 -0.012", "In 1.722 -3.026 -0.012", "In -3.480 0.022 -0.011", "In -1.759 3.003 -0.011", "N 0.000 0.000 -3.605"]}, "run_times": ["r²SCAN relaxation of the perfect crystal, in the DFT code (4 atoms): 14 s on 8 vCPUs (AMD EPYC).", "r²SCAN relaxation of a fault, with single points of it and of the perfect crystal, in the DFT code, 2 runs (18 to 34 atoms): 140 to 239 s each on 16 vCPUs (AMD EPYC, Intel Xeon).", "a search of a guest's sites and forms on the learned potential PET-MAD (216 atoms): 188 s on 16 vCPUs (AMD EPYC).", "r²SCAN runs of the wide cell without a guest, in the DFT code, 2 runs (216 atoms): 31 to 761 s each on 16 vCPUs (AMD EPYC, Intel Xeon).", "r²SCAN relaxation and single point of a guest at one site, in the DFT code, 6 runs (216 atoms): 507 to 1,137 s each on 16 vCPUs (AMD EPYC, Intel Xeon).", "HSE06 single points on r²SCAN's structures, in the DFT code (216 atoms): 115 s on one H100.", "PBEsol search for the perfect crystal's volume, in the DFT code (4 atoms): 5 s on 8 vCPUs (AMD EPYC).", "PBEsol single points on r²SCAN's structures, in the DFT code, 4 runs (216 atoms): 271 to 626 s each on 16 vCPUs (AMD EPYC, AMD EPYC 9755, Intel Xeon)."]}